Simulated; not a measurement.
{"formula": "PdAuAl", "space_group": "P-62m", "property": "Bader charges", "method": {"name": "r²SCAN, with Bader's analysis of the density", "program": "our DFT code", "known_error": "In our tests on over 100 crystals, our DFT code's and VASP's mean charges of an element differed by 0.01 e in the median, and by about 0.3 e at most, in perchlorates, where our DFT code's match a calculation with all the electrons."}, "notes": ["A Bader charge is not an oxidation state: in a salt it's usually smaller, and in an alloy it also counts how the atoms share the space.", "Our own script averages the atoms' charges, and gives any maximum of the density on a bond between two like atoms of a non-metal or metalloid to those atoms.", "Electrons between the atoms, as in an electride, count as an atom's unless the density has a maximum there.", "The values leave out spin–orbit coupling."], "values": {"mean_charges_e": {"Pd": -0.91, "Au": -1.0, "Al": 1.9}, "mean_basin_volumes_Å3": {"Pd": 18.6, "Au": 21.4, "Al": 6.2}}, "structure": {"cell": {"a": 7.018, "c": 3.252}, "sites": [["Pd", "3f", 0.2796, 0, 0], ["Au", "3g", 0.6189, 0, 0.5], ["Al", "1b", 0, 0, 0.5], ["Al", "2c", "1/3", "2/3", 0]], "relaxed_in": "r²SCAN", "starting_structure": "a guess, made by putting other elements into another crystal's structure, and relaxing or resizing it with learned potentials"}, "ground_state": {"method": "r²SCAN", "program": "our DFT code", "energy_above_hull_meV_per_atom": 0, "magnetic_order": "none"}, "notes_on_the_results": {"notes": ["The remaining notes are on the crystal's structure and ground state.", "An estimate puts this formula's other structure higher. It rests on a stored DFT result in VASP's r²SCAN, shifted by a fit to the scale of our DFT code's r²SCAN. Only the shift depends on a structure that a learned potential relaxed."]}, "run_times": {"this_property": ["Our DFT code, r²SCAN single point with Bader charges (9 atoms, 735 k-points): 34 s on 4 vCPUs (AMD EPYC)."]}}